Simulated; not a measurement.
{"material": "Pbcn W₂C(101) on P6₃/mmc YSF(0001)", "family": "metals on semiconductors and insulators", "design": {"substrate": "YSF", "film": "W2C", "fit": 1}, "method": "One abrupt interface between two stoichiometric slabs in vacuum, at 0 K, with the film strained to the substrate. Indices are on the axes of each space group's standard setting. Each crystal was relaxed beforehand in r²SCAN+rVV10 in VASP. The learned potential PET-MAD ranked its faces and endings, and with D3 chose the arrangement, and but for magnetic metals and some other magnets set the film's thinning and inner displacements and each slab's far face, which DFT holds as they are. r²SCAN+rVV10 in our DFT code (PAW, 480 eV, dipole correction) relaxed up to 6 Å on each side of the interface, and the same atoms of each slab alone, for up to three pairs of endings. The values are those of the pair with the highest work of separation less the cost of its two cuts, which is the potential's less what the bare slabs gain in DFT. Band edges are those of the unstrained bulk crystals in HSE06, plus any spin–orbit shift from r²SCAN in VASP, lined up by the atoms' potentials in each slab's middle, and followed to the interface along any field there.", "check_against_measurements": {"summary": "The barriers were compared with published measurements on 249 pairs, whatever face was measured and with a pair's two barriers related by its measured gap, and were 0.45 eV off for electrons and 0.53 for holes (root mean square), with the largest misses on wide gaps. Their differences between two substrates under one metal beat predicting none, though for electrons only narrowly without the gaps of over 5 eV, but those between two metals on one substrate didn't: they were 0.44 eV off against 0.38, though 70% of those measured at 0.2 eV or more had the right sign. The works were compared with those of 62 pairs, mostly from liquid drops on ceramics or glass and then raised by 28% (the median by which the solid metals' calculated surface energies exceed their liquids' measured surface tensions), and were 0.76 J/m² too high on average, most of all on nitrides, SiC and diamond, and their differences were worse than predicting none (1.04 against 0.54 J/m²). The dipole is unchecked. Where two metals' barriers were calculated to differ by 0.65 eV or more, the measured difference was typically a third of that, so a ranking of metals is the calculation's, and may not hold in real contacts. The 25 electron barriers that were calculated at 0.6 eV or less, with 1.5 eV or more for holes, were 0.5 eV too low on average. About a fifth of the library was added after this comparison: most of its magnets, ordered alloys and semimetals, every crystal of over 24 atoms, and those with Pr, Nd or a noble gas. Eleven electron barriers with those metals, seven of them Cr's, were then 0.77 eV off, or 0.43 without Cr on BN, which was 2.2 eV too low. Three more were stopped unfinished.", "properties": {"electron barrier": {"bar": "missed, with an error in a change of substrate of 0.63 eV, against a bar of 0.40 and 1.31 for predicting no change", "least_change_taken_as_resolved": "0.65 eV"}, "hole barrier": {"bar": "missed, with an error in a change of substrate of 0.80 eV, against a bar of 0.40 and 1.71 for predicting no change", "least_change_taken_as_resolved": "0.8 eV"}}, "failed": {"a barrier's change between two metals on one substrate": "an error of 0.44 eV, against a bar of 0.40 and 0.38 for predicting no change", "work of separation": "an error in a change of 1.04 J/m², against a bar of 0.45 and 0.54 for predicting no change"}}, "known_limit": "Against measurements of liquid metals on crystals with a gap, this method's works of separation did worse than predicting no change. They are those of ideal, clean faces, and can be many times the measured ones, above all on diamond, SiC and nitrides.", "warnings": ["Nothing tests how far the two crystals would react in time, or whether this interface could be grown. Other faces, endings or oxygen contents can give very different values."], "caution": "Some of these results are doubtful; see the notes after them.", "substrate": {"formula": "YSF", "space_group": "P6_3/mmc", "lattice_lengths_A": [4.027, 4.027, 16.708], "face": "(0001)", "cells_in_the_ending": 2, "outer_planes_before_relaxing": "YF₂, S₂ at 2.7 Å", "on_the_relaxed_bare_face": "each element's outermost atom lies at a depth of 0.0 Å for F, 1.0 Å for Y and 2.8 Å for S", "hse06_gap_eV": 3.53, "r2scan_rvv10_gap_without_spin_orbit_coupling_eV": 2.94, "spin_orbit_coupling_included": true, "bare_ionisation_energy_eV": 7.4, "bare_electron_affinity_eV": 3.86}, "film": {"formula": "W2C", "space_group": "Pbcn", "lattice_lengths_A": [4.705, 6.063, 5.194], "face": "(101)", "cells_in_the_ending": 1, "outer_planes_before_relaxing": "W₂, WC₂ at 0.4 Å, W at 0.6 Å, W₂ at 1.8 Å", "on_the_relaxed_bare_face": "each element's outermost atom lies at a depth of 0.0 Å for C and 0.3 Å for W", "note": "The lattice lengths are the unstrained crystal's, and the bare levels the strained film's.", "bare_work_function_eV": 4.55}, "fit": "2 cells of W₂C(101) on 6 of YSF(0001), with [10-1] along [10-10], in 84.2 Å² and 192 atoms; the film is strained by −0.4% and −0.5% in the plane and +0.5% along its normal", "values": {"electron_barrier_eV": 1.02, "hole_barrier_eV": 2.51, "work_of_separation_J_per_m2": 1.24, "shortest_distance_across_A": 2.02, "interface_dipole_eV": -0.33}, "standard_errors": {}, "definitions": {"electron_barrier_eV": "The substrate's conduction edge less the Fermi level.", "hole_barrier_eV": "The Fermi level less the substrate's valence edge.", "work_of_separation_J_per_m2": "The energy to part the interface into two relaxed slabs, with the film still strained.", "shortest_distance_across_A": "The shortest distance between an atom of the substrate and one of the film.", "interface_dipole_eV": "How far joining raises the film's levels against the substrate's, from where a common vacuum level puts them."}, "search": ["the learned potential PET-MAD, with D3's dispersion, relaxed 48 placings of 3 pairs of endings, and has a work of separation of 1.43 J/m² for this one", "YSF(0001) is made neutral by a partly filled outer plane, and ends, before relaxing and in 2 cells of its face, in YF₂, S₂ at 2.7 Å", "W₂C ends, before relaxing and in one cell of its face, in W₂, WC₂ at 0.4 Å, W at 0.6 Å, W₂ at 1.8 Å"], "other_endings": ["in the same DFT with W₂C ending in W, W₂ at 1.2 Å, WC₂ at 1.5 Å, W at 1.7 Å (the cut goes through a plane of W₂, and leaves it partly filled, with W), which ranks 0.16 J/m² behind: electron barrier 0.91 eV, hole barrier 2.62 eV, dipole −0.49 eV and work of separation 1.16 J/m², with a bare work function of 4.28 eV for W₂C and W–F nearest across (its joined cell's furthest atom, of F, moved 4.07 Å; less sure, for a rearranged joined cell, a rearranged bare slab and the start of a reaction or of mixing)", "in the same DFT with W₂C ending in WC₂, W₂ at 0.5 Å, W₂ at 1.7 Å, WC₂ at 2.1 Å (the cut goes through a plane of W₂C₂, and leaves it partly filled, with WC₂), which ranks 0.38 J/m² behind: electron barrier 0.46 eV, hole barrier 3.07 eV, dipole +0.25 eV and work of separation 0.95 J/m², with a bare work function of 4.57 eV for W₂C and W–F nearest across (its joined cell's furthest atom, of F, moved 3.21 Å; less sure, for a rearranged joined cell, a rearranged bare slab and the start of a reaction or of mixing)"], "bonding": "shortest distance across 2.02 Å (W–F, the film's atom first); contacts within 1.17 times their covalent radii and 0.7 Å of both atoms' shortest: W–F 7.1 per nm² at 2.02–2.36 Å, C–Y 3.6 per nm² at 2.39–2.75 Å", "structure": {"cell_A": [[-6.04, 3.487, 0.0], [-6.04, -10.462, 0.0], [0.0, 0.0, 51.2]], "symbols": "F Y F S S Y Y S S Y F F Y F F S S Y Y S S Y F F Y F F S S Y Y S S Y F F F Y F S S Y Y S S Y F F Y F F S S Y Y S S Y F F Y F F S S Y Y S S Y F F F Y F S S Y Y S S Y F F Y F F S S Y Y S S Y F F Y F F S S Y Y S S Y F F W W C C W W W W C C W W W W C C W W W W C C W W W W C C W W W W C C W W W W C C W W W W C C W W W W C C W W W W C C W W W W C C W W W W C C W W W W C C W W W W C C W W", "substrate_atoms": 108, "positions_from_the_learned_potential_A": [[-4.27, -6.83, 6.91], [-8.29, -2.2, 7.21], [-6.25, -1.02, 6.84], [-6.01, -5.83, 9.78], [-8.06, -2.32, 9.72], [-4.08, -6.94, 11.24], [-5.98, -3.52, 11.15], [-4.03, -4.65, 12.64], [-6.04, -1.16, 12.64], [-4.03, -4.65, 15.37], [-4.03, -6.97, 15.37], [-6.04, -5.81, 15.37], [-6.04, -1.16, 15.37], [-6.04, -3.49, 15.37], [-8.05, -2.32, 15.37], [-4.03, -4.65, 18.11], [-6.04, -1.16, 18.11], [-4.03, -6.97, 19.55], [-6.04, -3.49, 19.55], [-6.04, -5.81, 20.99], [-8.05, -2.32, 20.99], [-6.04, -5.81, 23.73], [-4.03, -6.97, 23.73], [-4.03, -4.65, 23.73], [-8.05, -2.32, 23.73], [-6.04, -3.49, 23.73], [-6.04, -1.16, 23.73], [-5.98, -5.89, 26.51], [-8.12, -2.31, 26.52], [-10.02, -3.49, 28.05], [-6.05, -3.5, 27.81], [-4.12, -4.54, 29.39], [-5.94, -1.23, 29.38], [-4.05, -2.3, 31.11], [-2.06, -3.28, 31.44], [-5.83, -3.85, 31.93], [-2.26, -3.34, 6.91], [-6.28, 1.29, 7.21], [-10.28, -7.99, 6.84], [-4.0, -2.34, 9.78], [-6.05, 1.17, 9.72], [-2.07, -3.46, 11.24], [-3.97, -0.04, 11.15], [-2.01, -1.16, 12.64], [-4.03, 2.32, 12.64], [-2.01, -1.16, 15.37], [-2.01, -3.49, 15.37], [-4.03, -2.32, 15.37], [-4.03, 2.32, 15.37], [-4.03, -0.0, 15.37], [-6.04, 1.16, 15.37], [-2.01, -1.16, 18.11], [-4.03, 2.32, 18.11], [-2.01, -3.49, 19.55], [-4.03, -0.0, 19.55], [-4.03, -2.32, 20.99], [-6.04, 1.16, 20.99], [-4.03, -2.32, 23.73], [-2.01, -3.49, 23.73], [-2.01, -1.16, 23.73], [-6.04, 1.16, 23.73], [-4.03, -0.0, 23.73], [-4.03, 2.32, 23.73], [-3.98, -2.38, 26.44], [-6.12, 1.21, 26.5], [-8.03, -0.02, 27.98], [-4.06, 0.01, 27.76], [-2.2, -1.11, 29.33], [-3.96, 2.23, 29.38], [-8.12, -9.08, 31.33], [-0.72, -0.38, 31.57], [-3.72, 0.07, 31.94], [-6.28, -10.32, 6.91], [-10.3, -5.68, 7.21], [-8.26, -4.51, 6.84], [-1.99, 1.14, 9.78], [-10.08, -5.81, 9.72], [-0.05, 0.03, 11.24], [-8.0, -7.01, 11.15], [-6.04, -8.14, 12.64], [-8.05, -4.65, 12.64], [-6.04, -8.14, 15.37], [0.0, 0.0, 15.37], [-8.05, -9.3, 15.37], [-8.05, -4.65, 15.37], [-8.05, -6.97, 15.37], [-10.07, -5.81, 15.37], [-6.04, -8.14, 18.11], [-8.05, -4.65, 18.11], [0.0, 0.0, 19.55], [-8.05, -6.97, 19.55], [-8.05, -9.3, 20.99], [-10.07, -5.81, 20.99], [-8.05, -9.3, 23.73], [0.0, 0.0, 23.73], [-6.04, -8.14, 23.73], [-10.07, -5.81, 23.73], [-8.05, -6.97, 23.73], [-8.05, -4.65, 23.73], [-7.97, -9.3, 26.49], [-10.13, -5.77, 26.55], [-6.03, 3.45, 28.02], [-8.09, -6.96, 27.87], [-6.13, -8.12, 29.57], [-7.94, -4.69, 29.41], [-6.29, -5.93, 31.43], [-4.11, -6.43, 31.58], [-8.35, -6.84, 31.54], [-4.93, -5.31, 44.21], [-3.19, -2.69, 44.14], [-5.21, -3.26, 44.36], [-7.52, -0.26, 44.14], [-5.86, -1.38, 43.7], [-7.09, -3.88, 43.59], [-8.38, -1.6, 42.71], [-9.93, -4.16, 42.57], [-4.36, -5.6, 42.31], [-8.16, -5.21, 42.33], [-6.37, -6.26, 42.07], [-4.87, -3.56, 42.03], [-7.5, -3.8, 40.87], [-6.03, -1.18, 40.83], [-8.03, -1.8, 40.61], [-4.22, -2.21, 40.55], [-2.41, -3.25, 40.31], [-3.98, -5.85, 40.27], [-5.08, -3.47, 39.12], [-6.63, -6.06, 39.09], [-7.08, -4.04, 38.81], [-4.85, -7.12, 38.81], [-9.08, -4.66, 38.55], [-7.6, -2.02, 38.52], [-4.19, -5.75, 37.36], [-2.73, -3.09, 37.33], [-4.71, -3.74, 37.04], [-6.95, -0.63, 37.1], [-5.15, -1.69, 36.84], [-6.69, -4.3, 36.73], [-7.81, -1.88, 35.65], [-9.39, -4.53, 35.52], [-3.77, -5.95, 35.33], [-7.58, -5.54, 35.24], [-5.77, -6.56, 34.99], [-4.3, -3.92, 34.97], [-6.96, -4.0, 33.93], [-5.49, -1.57, 34.07], [-7.41, -2.0, 33.4], [-3.75, -2.45, 33.5], [-8.01, 0.03, 33.49], [-9.31, -2.75, 33.38], [-1.91, -0.08, 44.21], [-6.21, -7.92, 44.14], [-8.23, -8.49, 44.36], [-10.54, -5.49, 44.14], [-8.88, -6.61, 43.7], [-4.07, 1.35, 43.59], [-11.4, -6.84, 42.71], [-6.91, 1.07, 42.57], [-1.34, -0.37, 42.31], [-5.14, 0.02, 42.33], [-3.35, -1.03, 42.07], [-7.89, -8.79, 42.03], [-4.48, 1.43, 40.87], [-9.05, -6.41, 40.83], [-11.05, -7.03, 40.61], [-7.24, -7.44, 40.55], [-5.43, -8.49, 40.31], [-0.96, -0.62, 40.27], [-8.1, -8.7, 39.12], [-3.61, -0.83, 39.09], [-4.06, 1.19, 38.81], [-1.83, -1.89, 38.81], [-6.06, 0.57, 38.55], [-10.62, -7.25, 38.52], [-1.16, -0.49, 37.39], [-5.73, -8.32, 37.32], [-7.7, -8.94, 37.0], [-9.95, -5.87, 37.08], [-8.14, -6.91, 36.77], [-3.65, 0.97, 36.74], [-10.8, -7.13, 35.61], [-6.37, 0.74, 35.61], [-0.76, -0.69, 35.36], [-4.55, -0.29, 35.37], [-2.76, -1.36, 35.11], [-7.36, -9.14, 34.85], [-4.0, 1.15, 33.96], [-8.41, -6.8, 33.8], [-10.38, -7.33, 33.35], [-6.62, -7.77, 33.33], [-10.94, -5.33, 33.54], [-6.31, 2.52, 33.43]], "relaxed_positions_A": [[-4.27, -6.83, 6.91], [-8.29, -2.2, 7.21], [-6.25, -1.02, 6.84], [-6.01, -5.83, 9.78], [-8.06, -2.32, 9.72], [-4.08, -6.94, 11.24], [-5.98, -3.52, 11.15], [-4.03, -4.65, 12.64], [-6.04, -1.16, 12.64], [-4.03, -4.65, 15.37], [-4.03, -6.97, 15.37], [-6.04, -5.81, 15.37], [-6.04, -1.16, 15.37], [-6.04, -3.49, 15.37], [-8.05, -2.32, 15.37], [-4.03, -4.65, 18.11], [-6.04, -1.16, 18.11], [-4.03, -6.97, 19.55], [-6.04, -3.49, 19.55], [-6.04, -5.81, 20.99], [-8.05, -2.32, 20.99], [-6.04, -5.81, 23.73], [-4.03, -6.97, 23.73], [-4.03, -4.65, 23.73], [-8.05, -2.32, 23.73], [-6.04, -3.49, 23.73], [-6.04, -1.16, 23.73], [-5.97, -5.89, 26.47], [-8.13, -2.3, 26.49], [-10.01, -3.48, 28.05], [-6.05, -3.49, 27.78], [-4.12, -4.54, 29.36], [-5.94, -1.22, 29.33], [-4.08, -2.29, 31.13], [-2.11, -3.25, 31.43], [-5.83, -3.85, 31.88], [-2.26, -3.34, 6.91], [-6.28, 1.29, 7.21], [-10.28, -7.99, 6.84], [-4.0, -2.34, 9.78], [-6.05, 1.17, 9.72], [-2.07, -3.46, 11.24], [-3.97, -0.04, 11.15], [-2.01, -1.16, 12.64], [-4.03, 2.32, 12.64], [-2.01, -1.16, 15.37], [-2.01, -3.49, 15.37], [-4.03, -2.32, 15.37], [-4.03, 2.32, 15.37], [-4.03, 0.0, 15.37], [-6.04, 1.16, 15.37], [-2.01, -1.16, 18.11], [-4.03, 2.32, 18.11], [-2.01, -3.49, 19.55], [-4.03, 0.0, 19.55], [-4.03, -2.32, 20.99], [-6.04, 1.16, 20.99], [-4.03, -2.32, 23.73], [-2.01, -3.49, 23.73], [-2.01, -1.16, 23.73], [-6.04, 1.16, 23.73], [-4.03, 0.0, 23.73], [-4.03, 2.32, 23.73], [-3.97, -2.37, 26.41], [-6.12, 1.22, 26.47], [-8.03, -0.02, 27.98], [-4.05, 0.01, 27.73], [-2.19, -1.11, 29.29], [-3.95, 2.24, 29.33], [-8.05, -9.08, 31.36], [-0.78, -0.45, 31.55], [-3.68, 0.13, 31.88], [-6.28, -10.32, 6.91], [-10.3, -5.68, 7.21], [-8.26, -4.51, 6.84], [-1.99, 1.14, 9.78], [-10.08, -5.81, 9.72], [-0.05, 0.03, 11.24], [-8.0, -7.01, 11.15], [-6.04, -8.14, 12.64], [-8.05, -4.65, 12.64], [-6.04, -8.14, 15.37], [0.0, 0.0, 15.37], [-8.05, -9.3, 15.37], [-8.05, -4.65, 15.37], [-8.05, -6.97, 15.37], [-10.07, -5.81, 15.37], [-6.04, -8.14, 18.11], [-8.05, -4.65, 18.11], [0.0, 0.0, 19.55], [-8.05, -6.97, 19.55], [-8.05, -9.3, 20.99], [-10.07, -5.81, 20.99], [-8.05, -9.3, 23.73], [0.0, 0.0, 23.73], [-6.04, -8.14, 23.73], [-10.07, -5.81, 23.73], [-8.05, -6.97, 23.73], [-8.05, -4.65, 23.73], [-7.96, -9.3, 26.45], [-10.13, -5.76, 26.52], [-6.02, 3.44, 28.02], [-8.09, -6.96, 27.84], [-6.12, -8.11, 29.53], [-7.93, -4.69, 29.36], [-6.3, -5.92, 31.43], [-4.1, -6.39, 31.55], [-8.36, -6.85, 31.5], [-4.91, -5.32, 44.21], [-3.16, -2.7, 44.13], [-5.19, -3.27, 44.36], [-7.49, -0.27, 44.13], [-5.84, -1.39, 43.69], [-7.07, -3.89, 43.58], [-8.36, -1.61, 42.7], [-9.9, -4.17, 42.56], [-4.34, -5.61, 42.3], [-8.13, -5.22, 42.32], [-6.34, -6.27, 42.07], [-4.84, -3.57, 42.03], [-7.48, -3.81, 40.86], [-6.0, -1.19, 40.83], [-8.0, -1.8, 40.6], [-4.19, -2.22, 40.54], [-2.39, -3.26, 40.3], [-3.95, -5.86, 40.26], [-5.06, -3.48, 39.12], [-6.61, -6.07, 39.08], [-7.05, -4.05, 38.81], [-4.82, -7.13, 38.81], [-9.05, -4.67, 38.54], [-7.58, -2.03, 38.51], [-4.16, -5.74, 37.35], [-2.71, -3.09, 37.35], [-4.69, -3.74, 37.02], [-6.94, -0.64, 37.08], [-5.15, -1.7, 36.81], [-6.69, -4.29, 36.73], [-7.8, -1.89, 35.61], [-9.37, -4.53, 35.55], [-3.78, -5.98, 35.31], [-7.58, -5.53, 35.23], [-5.8, -6.58, 35.0], [-4.32, -3.97, 34.97], [-6.93, -3.97, 33.96], [-5.49, -1.54, 34.04], [-7.41, -1.98, 33.33], [-3.79, -2.46, 33.5], [-8.04, 0.02, 33.49], [-9.29, -2.81, 33.38], [-1.89, -0.09, 44.21], [-6.18, -7.93, 44.13], [-8.21, -8.5, 44.36], [-10.51, -5.5, 44.13], [-8.86, -6.62, 43.69], [-4.05, 1.34, 43.58], [-11.38, -6.84, 42.7], [-6.88, 1.06, 42.56], [-1.32, -0.38, 42.3], [-5.11, 0.02, 42.32], [-3.32, -1.04, 42.07], [-7.86, -8.8, 42.03], [-4.46, 1.42, 40.86], [-9.02, -6.42, 40.83], [-11.02, -7.04, 40.6], [-7.21, -7.45, 40.54], [-5.41, -8.49, 40.3], [-0.93, -0.63, 40.26], [-8.08, -8.71, 39.12], [-3.59, -0.84, 39.08], [-4.03, 1.18, 38.81], [-1.8, -1.9, 38.81], [-6.03, 0.56, 38.54], [-10.6, -7.26, 38.51], [-1.13, -0.49, 37.37], [-5.72, -8.33, 37.36], [-7.68, -8.94, 36.99], [-9.94, -5.88, 37.07], [-8.13, -6.9, 36.76], [-3.64, 0.98, 36.75], [-10.79, -7.13, 35.57], [-6.37, 0.73, 35.63], [-0.75, -0.71, 35.33], [-4.55, -0.29, 35.37], [-2.78, -1.38, 35.07], [-7.39, -9.18, 34.87], [-3.97, 1.15, 33.98], [-8.43, -6.78, 33.79], [-10.42, -7.31, 33.32], [-6.66, -7.73, 33.31], [-11.0, -5.31, 33.6], [-6.31, 2.49, 33.42]], "largest_force_eV_per_A": 0.057}, "notes_on_the_results": {"warnings": ["YSF's bare levels, and so the dipole, are those of its partly filled plane, and may be far from a real surface's. So may the line-up, where the crystals hardly bond.", "The joined cell has rearranged, moving an atom of F in YSF by 4.0 Å, and another search could end elsewhere.", "The crystals have begun to react or mix, and the values include that. These atoms have lost at least half of their shortest bonds to their own crystal, and are bonded to the other: 2 F of YSF (from Y to W).", "Alone, the slab of YSF has rearranged, moving an atom of F by 2.8 Å. Its bare levels are that slab's, and the work is measured against it."]}, "run_times": ["structure search with the learned potential PET-MAD and D3 (192 atoms): 514 s on 16 vCPUs (Intel Xeon).", "r²SCAN+rVV10 potentials and edges of a bulk crystal in our DFT code (12 atoms): 7 s on 16 vCPUs (AMD EPYC).", "HSE06 band edges of a bulk crystal in our DFT code (12 atoms): 9 s on 16 vCPUs (AMD EPYC).", "r²SCAN+rVV10 relaxation of a slab in our DFT code, 7 runs (84 to 192 atoms): 71 to 729 s each on 16 vCPUs (AMD EPYC, Intel Xeon).", "r²SCAN+rVV10 single point of a slab in our DFT code, 3 runs (192 atoms): 357 to 732 s each on 60 vCPUs (Intel Xeon).", "r²SCAN+rVV10 single point of a slab in our DFT code, 4 runs (84 to 108 atoms): 64 to 398 s each on 16 vCPUs (AMD EPYC, Intel Xeon)."]}